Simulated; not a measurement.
{"formula": "Pd3Te4", "space_group": "R-3m", "property": "plasma frequency and Fermi velocity", "method": {"name": "r²SCAN+rVV10", "program": "The DFT code and BoltzTraP2 26.3.1", "known_error": "In our tests on 28 metals, its plasma frequencies missed the measured ones by 13% in the median and were mostly too high, most of all in the magnets Fe and FeSn, at 1.7 and 2.6 times the measured."}, "notes": ["BoltzTraP2 interpolated the bands from 981 irreducible k-points. The sums over the Fermi surface are at 300 K, without spin–orbit coupling. The plasma frequency is Drude's, unscreened. All electrons are taken to have one mean free path λ, which isn't calculated. Correlations that make electrons heavier are left out."], "caution": "The crystal's structure or ground state is in some doubt; see the notes after the results.", "values": {"plasma_frequency_eV": 5.09, "rms_fermi_velocity_1e5_m_per_s": 7.93, "resistivity_times_mean_free_path_1e-16_ohm_m2": 15.6, "lowest_plasma_frequency_eV": 3.95, "highest_plasma_frequency_eV": 5.57, "resistivity_times_mean_free_path_along_best_axis_1e-16_ohm_m2": 13.2, "resistivity_times_mean_free_path_along_worst_axis_1e-16_ohm_m2": 24.7}, "structure": {"cell": {"a": 4.025, "c": 34.811}, "sites": [["Pd", "3a", 0, 0, 0], ["Pd", "6c", 0, 0, 0.147], ["Te", "6c", 0, 0, 0.2939], ["Te", "6c", 0, 0, 0.4454]], "relaxed_in": "r²SCAN+rVV10", "starting_structure": "a guess, made by putting other elements into another crystal's structure, and relaxing or resizing it with learned potentials"}, "ground_state": {"method": "r²SCAN+rVV10", "program": "dft", "energy_above_hull_meV_per_atom": 32, "magnetic_order": "none"}, "notes_on_the_results": {"notes": ["The plasma frequency is 5.57 eV in the ab plane and 3.95 along c, with a root mean square of 5.09. On their own k-mesh, these sums have 0.37 states per eV and atom at the Fermi level.", "The resistivity times λ is 13.2 × 10⁻¹⁶ Ω m² in the ab plane and 24.7 along c, with a harmonic mean of 15.6.", "The remaining notes are on the crystal's structure and ground state.", "Another structure of this formula, one built by analogy with a form of Ni₃Te₄, in space group C2/m, lies 20 meV per atom below the crystal."]}, "run_times": {"this_property": ["r²SCAN+rVV10 single point with band energies (7 atoms, 338 k-points, bands at 66 k-points): 17 s on 4 vCPUs (AMD EPYC).", "r²SCAN+rVV10 single point with band energies, 6 runs (7 atoms, 338 k-points): from 11 s (bands at 140 k-points) to 38 s (bands at 320 k-points) on 16 vCPUs, summing to 2.4 min.", "BoltzTraP2, band interpolation and Boltzmann transport, 4 runs (7 atoms, 7 bands): from 7 s (66 irreducible k-points) to 12 s (981 irreducible k-points) on 4 vCPUs (AMD EPYC), summing to 37 s.", "Together these used 42 vCPU-minutes."]}}